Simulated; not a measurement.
{"formula": "Ba2Sb2O2Se3", "space_group": "C2/m", "property": "effective masses", "method": {"name": "r²SCAN+rVV10 without spin–orbit coupling or phonons, as the bare bands' conductivity masses, averaged over each edge's carriers at 300 K", "program": "The DFT code and BoltzTraP2 26.3.1", "known_error": "In our tests against HSE06 with spin–orbit coupling, r²SCAN's mean masses were 8% off for the electrons of 12 semiconductors and 13% off for the holes of nine, which were mostly too light."}, "notes": ["A carrier's mass is the harmonic mean over directions.", "The distance to the next band is the least at one k-point, among the states within 0.1 eV of the edge.", "Spin–orbit coupling on its heavy atoms can change the masses markedly.", "Coordinates of k are in the reciprocal axes of the conventional cell.", "The remaining notes are on the crystal's structure and ground state.", "Without spin–orbit coupling, a narrow gap in r²SCAN+rVV10 of a compound of Sb, Te, Hg or Tl can be too wide as well as too narrow."], "values": {"electron_mass_mₑ": 0.42, "electron_masses_by_direction_mₑ": {"along b": 0.15, "at 3° from the normal to the bc plane": 2.1, "at 3° from c": 7.8}, "electron_density_of_states_mass_mₑ": 2.2, "effective_density_of_conduction_states_at_300_K_per_cm3": 8e+19, "conduction_bottom_at": "near k = (0.81, 0, −0.65)", "distance_to_the_next_conduction_band_eV": 0.62, "hole_mass_mₑ": 0.52, "hole_masses_by_direction_mₑ": {"at 10° from the normal to the bc plane": 0.29, "along b": 0.62, "at 10° from c": 1.6}, "hole_density_of_states_mass_mₑ": 0.76, "effective_density_of_valence_states_at_300_K_per_cm3": 1.7e+19, "valence_top_at": "zone-boundary point k = (1, 0, 0)", "distance_to_the_next_valence_band_eV": 1.33}, "structure": {"cell": {"a": 13.799, "b": 4.124, "c": 9.844, "beta": 124.41}, "sites": [["Ba", "4i", 0.0937, 0, 0.3903], ["Sb", "4i", 0.3129, 0, 0.8584], ["O", "4i", 0.3152, 0, 0.662], ["Se", "2a", 0, 0, 0], ["Se", "4i", 0.3586, 0, 0.2843]], "relaxed_in": "r²SCAN+rVV10", "starting_structure": "a guess, made by putting other elements into another crystal's structure, and relaxing or resizing it with learned potentials"}, "ground_state": {"method": "r²SCAN+rVV10", "program": "dft", "energy_above_hull_meV_per_atom": 0, "magnetic_order": "none"}, "notes_on_the_results": {"notes": ["The conduction band comes within 0.02 eV of its bottom at the zone-boundary point k = (1, 0, 0) too."]}, "run_times": {"this_property": ["r²SCAN+rVV10 single point with band energies, 6 runs (9 atoms, 48 k-points): from 4 s (bands at 59 k-points) to 13 s (bands at 278 k-points) on 16 vCPUs (AMD EPYC), summing to 50 s.", "r²SCAN+rVV10 single point with band energies (9 atoms, 48 k-points, bands at 1 k-point): 6 s on 4 vCPUs (AMD EPYC).", "BoltzTraP2, band interpolation and Boltzmann transport (9 atoms, 3 bands, 629 irreducible k-points): 35 s on 4 vCPUs (AMD EPYC).", "Together these used 16 vCPU-minutes."]}}